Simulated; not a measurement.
{"reaction": "Ru(C2H5)Cp(CO)2 + H2O2 → Ru(OOH)Cp(CO)2 + C2H6", "what": "Protolysis in the gas: the OOH of H2O2 takes the place of C2H5 on Ru, and that leaves with its H.", "abbreviations": {"Cp": "cyclopentadienyl, C5H5"}, "about": "One reaction of two uncharged molecules in the gas. The first is a precursor for atomic layer or chemical vapour deposition, a fragment of one or the product of its earlier exchanges, and the other a co-reactant, etchant, by-product or radical that it may meet. Such reactions run where doses overlap, and are only analogues of those on a surface. The reaction was listed by rule, so the same pair may react faster in another way, and its molecules may never have been made. Each is taken as a monomer, though some, such as BH3 and many of Al's, dimerise. Formulas show which atoms are joined, and no multiple bonds.", "method": {"program": "PySCF 2.15.1, in Gaussian basis sets with density fitting. Elements beyond Kr have scalar-relativistic core potentials, and lighter ones no relativity.", "search": "The learned potential OrbMol-v2 searched each molecule's shapes, conformers and spins. It sought the path from random guesses with the bonds half made, and by drawing the free molecules together, and followed each saddle down on both sides. Isomers of one complex are taken to interconvert freely.", "structures": "The lowest few forms of each molecule and the lowest path's saddles were relaxed in ωB97X-D3(BJ), in def2-TZVP with def2-SVP on C and H. So were that path's intermediates, and the reactants' complex and the deepest one where the potential binds them by over 34 kJ/mol, in one whole spin. That functional also gave the harmonic vibrations (by finite differences), the dipoles, the Mayer bond orders and the Hirshfeld charges, whose free atoms are spherical, spin-restricted Hartree–Fock ones.", "energies": "Single points on those structures in def2-TZVPD, with no counterpoise correction. ωB97M-V is the main method, and each molecule has the spin that is lowest in it. Open shells are unrestricted, and so is a singlet saddle, pair's complex or molecule with a partly filled d shell, where ωB97X-D3(BJ) finds that lower. Those states were tested for stability only in that functional, from which the others start. The d⁰ molecules of Cr, Ru and Os were tested too, unless a doubt says otherwise, but are taken as open shells only where all four functionals prefer that by 8 kJ/mol or more, since exact exchange favours it. Other singlet molecules are restricted and untested. r²SCAN has no exact exchange, and usually puts barriers too low. Spin–orbit coupling is left out, but for the levels of free O, OH and halogen atoms, which are from separate first-order PBE0 runs in our DFT code.", "thermal_terms": "Ideal gases at 1 bar, of rigid rotors with unscaled harmonic vibrations, each in one conformer. The entropy of modes under about 100 cm⁻¹ is damped by Grimme's formula. All the methods share these terms.", "rates": "Transition-state theory from the free reactants over each saddle, with Eckart's tunnelling. That is in series with their meeting, as hard spheres 5 Å across, and with the products' parting, by detailed balance with such a meeting (or for a single product, with its falling apart at kT/h). They're forward rates, in the limit of high pressure, with any complex in a steady state. An error of 10 kJ/mol changes one eightfold at 300 °C. The shared entropies' error can be tenfold too, and isn't in the spread.", "starts": "The second search also started from like pairs' saddles."}, "known_errors": ["Against measurements on small molecules, ωB97M-V missed three of our five marks. Its reaction enthalpies are off by 7 kJ/mol on average (8%) in 27 cases with no transition metal, which passed, and by 20 (24%) in 14 with one, which missed. Its 16 rates of abstraction are off threefold on average, which passed. Its 12 other rates are off twentyfold, and their changes between like cases by 106%, which missed. The worst are its only two of transition metals: Ti(NMe2)4 with NH3 is ten million times too slow, for no known reason, and Fe(CO)4 with H2, which changes spin, 20,000 times too fast. Its 20 activation energies are off by 7 kJ/mol (42%), which missed. In that order CCSD(T), which lacks that Ti case, is off by 6%, 16%, elevenfold, eightfold and 21%. Four more cases have no calculated rate. Nearly all the rates are of silanes and germanes, and none is of Mo, W, Ru, Rh or Ir, nor of an exchange between centres, a silylation, an addition to an oxo or a transfer of O.", "In 47 random cases with a rate, most of them small, a separate search from other random starts gave one over ten times higher in 1 (2%), by 300,000 times, and over ten times lower in 2.", "DFT refines only the potential's lowest saddle for a stage, unless that fails. "], "molecules": {"Ru(C2H5)Cp(CO)2": {"spin": "singlet", "reacting_bonds": ["Ru–C 2.13 Å, order 0.91"], "charges_e": ["Ru +0.33"], "dipole_D": 2.94, "symmetry_number": 1}, "H2O2": {"spin": "singlet", "reacting_bonds": ["H–O 0.97 Å, order 0.98"], "dipole_D": 1.85, "symmetry_number": 2}, "Ru(OOH)Cp(CO)2": {"spin": "singlet", "reacting_bonds": ["Ru–O 2.02 Å, order 0.75; summed over that group's 2 donor atoms, 0.81"], "charges_e": ["Ru +0.37"], "dipole_D": 3.5, "symmetry_number": 1}, "C2H6": {"spin": "singlet", "reacting_bonds": ["H–C 1.10 Å, order 0.98"], "dipole_D": 0.0, "symmetry_number": 6}}, "reaction_enthalpy_at_298_K_kJ_mol": {"ωB97M-V": -18.5, "PW6B95-D3(BJ)": -22.4, "PBE0-D3(BJ)": -12.7, "r²SCAN-D4": -32.0, "range": "19.3 kJ/mol, 90% of their mean size", "signs": "agree"}, "of_which_zero_point_kJ_mol": -2.4, "reaction_entropy_at_298_K_J_mol_K": -4.1, "ωB97M-V_reaction_free_energy_at_1_bar_kJ_mol": {"100 °C": -16.9, "200 °C": -16.3, "300 °C": -15.6, "400 °C": -14.9}, "paths": [{"whole_spin": "singlet", "tries": 268, "path": "The lowest that one search found. A lower one may exist.", "another_search": "Those tries were in two searches, and the other's path is 3.7 powers of ten slower at 300 °C in ωB97M-V.", "stages": [{"saddle_between": "the reactants' complex and an intermediate in which the incoming O or N is bound to a CO's carbon, by descents on the potential, whose saddle is like this one", "imaginary_mode_cm-1": "1239i", "enthalpy_over_the_free_reactants_at_298_K_kJ_mol": {"ωB97M-V": 155.5, "PW6B95-D3(BJ)": 158.5, "PBE0-D3(BJ)": 151.9, "r²SCAN-D4": 139.3, "range": "19.2 kJ/mol, 13% of their mean size", "signs": "agree"}, "of_which_zero_point_kJ_mol": -10.1, "entropy_at_298_K_J_mol_K": -159.4, "parting": ["Ru–C 2.36 Å, order 0.53", "H–O 1.39 Å, order 0.30"], "forming": ["Ru–O 2.91 Å, order 0.05; summed over that group's 2 donor atoms, 0.09", "H–C 1.32 Å, order 0.47"], "other_bonds_between_the_two": ["Ru–H 2.02 Å, order 0.15", "C–O 2.02 Å, order 0.25"], "charge_on_the_first_reactants_atoms_e": 0.19, "structure_Å": "Ru 0.00 0.00 0.00; C 2.34 -0.29 -0.12; H 2.92 -0.58 0.77; H 2.05 -1.24 -0.58; C 3.20 0.54 -1.08; H 2.68 0.73 -2.03; H 3.45 1.52 -0.64; H 4.14 0.02 -1.32; C -0.17 -1.38 1.76; H 0.66 -1.53 2.44; C -1.16 -0.37 1.88; H -1.20 0.37 2.68; C -2.02 -0.44 0.73; H -2.89 0.18 0.54; C -1.58 -1.54 -0.07; H -2.03 -1.87 -1.00; C -0.43 -2.12 0.55; H 0.13 -2.98 0.19; C -0.03 0.31 -1.84; O -0.11 0.46 -2.98; C 0.06 1.93 0.37; O -0.34 3.01 0.43; O 1.80 1.82 1.39; H 1.80 0.65 0.64; O 1.41 1.35 2.69; H 1.80 2.04 3.25"}, {"imaginary_mode_cm-1": "59i", "enthalpy_over_the_free_reactants_at_298_K_kJ_mol": {"ωB97M-V": 60.6, "PW6B95-D3(BJ)": 54.5, "PBE0-D3(BJ)": 59.9, "r²SCAN-D4": 55.6, "range": "6.1 kJ/mol, 11% of their mean size", "signs": "agree"}, "of_which_zero_point_kJ_mol": 2.1, "entropy_at_298_K_J_mol_K": -153.2, "parting": ["Ru–C 3.81 Å, order 0.02", "H–O 2.83 Å, order 0.00"], "forming": ["Ru–O 2.34 Å, order 0.20; summed over that group's 2 donor atoms, 0.25", "H–C 1.10 Å, order 0.98"], "other_bonds_between_the_two": ["C–O 1.47 Å, order 0.65"], "charge_on_the_first_reactants_atoms_e": 0.03, "structure_Å": "Ru 0.00 0.00 0.00; C -2.00 1.12 -3.05; H -2.98 1.38 -3.49; H -2.17 0.92 -1.97; C -0.98 2.24 -3.26; H -0.01 1.98 -2.81; H -0.81 2.42 -4.33; H -1.32 3.19 -2.81; C 1.14 0.98 1.54; H 2.08 0.56 1.91; C -0.17 0.65 2.03; H -0.39 -0.02 2.86; C -1.13 1.45 1.30; H -2.21 1.45 1.45; C -0.42 2.18 0.33; H -0.86 2.83 -0.42; C 0.99 1.91 0.47; H 1.79 2.36 -0.11; C -1.07 -1.55 0.22; O -1.73 -2.45 0.45; C 1.43 -0.97 -0.92; O 2.57 -1.30 -1.05; O 0.57 -0.85 -2.11; H -1.66 0.18 -3.50; O 1.32 -0.36 -3.22; H 2.17 -0.82 -3.07"}], "lowest_complexes_found": [{"what": "an intermediate in which the incoming O or N is bound to a CO's carbon", "enthalpy_over_the_free_reactants_at_298_K_kJ_mol": {"ωB97M-V": 18.0, "PW6B95-D3(BJ)": 19.5, "PBE0-D3(BJ)": 14.5, "r²SCAN-D4": 16.6, "range": "5.0 kJ/mol, 29% of their mean size", "signs": "agree"}, "entropy_at_298_K_J_mol_K": -156.2, "parting": ["Ru–C 2.62 Å, order 0.24", "H–O 2.91 Å, order 0.00"], "forming": ["Ru–O 2.88 Å, order 0.00; summed over that group's 2 donor atoms, 0.04", "H–C 1.10 Å, order 0.93"], "other_bonds_between_the_two": ["C–O 1.37 Å, order 0.94"], "charge_on_the_first_reactants_atoms_e": 0.06}]}], "rates": {"°C": [100, 200, 300, 400], "log10_rate_constant_cm3_per_molecule_and_s": {"ωB97M-V": [-36.0, -31.5, -28.5, -26.3], "PW6B95-D3(BJ)": [-36.5, -31.8, -28.7, -26.5], "PBE0-D3(BJ)": [-35.5, -31.1, -28.1, -26.0], "r²SCAN-D4": [-33.8, -29.7, -27.0, -25.0], "range": [2.7, 2.1, 1.7, 1.5]}, "ωB97M-V_log10_chance_per_collision": [-26.6, -22.2, -19.2, -17.0], "ωB97M-V_limited_at_300_°C_by": "a saddle", "ωB97M-V_tunnelling_factor_at_the_highest_saddle": [3.3, 2.0, 1.6, 1.4]}, "run_times": ["search over shapes, conformers and spins, with the learned potential OrbMol-v2, 4 runs (4 to 22 atoms): 12 to 219 s each on 4 vCPUs (AMD EPYC, Intel Xeon).", "ωB97X-D3(BJ) relaxations and vibrations, and single points in four functionals, in PySCF, 2 runs (18 to 22 atoms): 3,185 to 4,046 s each on 8 vCPUs (AMD EPYC).", "ωB97X-D3(BJ) relaxations and vibrations, and single points in four functionals, in PySCF, 2 runs (4 to 8 atoms): 23 to 34 s each on 4 vCPUs (AMD EPYC).", "search for a reaction's path, with the learned potential OrbMol-v2, 2 runs (26 atoms): 2,621 to 2,865 s each on 16 vCPUs (AMD EPYC).", "ωB97X-D3(BJ) saddle search and vibrations, and single points in four functionals, in PySCF, 3 runs (26 atoms): 2,806 to 2,998 s each on 16 vCPUs (AMD EPYC, Intel Xeon).", "ωB97X-D3(BJ) relaxation of a complex, its vibrations, and single points in four functionals, in PySCF (26 atoms): 5,077 s on 16 vCPUs (Intel Xeon)."]}